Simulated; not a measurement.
{"material": "Pnna BiTaO₄(010) on R-3m Ba₃P₂O₈(0001)", "family": "junctions of semiconductors and insulators", "design": {"substrate": "Ba3P2O8", "film": "BiTaO4", "fit": 1}, "method": "One abrupt interface between two stoichiometric slabs in vacuum, at 0 K, with the film strained to the substrate. Each crystal was relaxed beforehand in r²SCAN+rVV10 in VASP. The learned potential PET-MAD ranked its faces and endings, and with D3 chose the arrangement, and but for a ferromagnet set the film's thinning and inner displacements and each slab's far face, which DFT holds as they are. r²SCAN+rVV10 in our DFT code (PAW, 480 eV, dipole correction) relaxed up to 6 Å on each side of the interface, and the same atoms of each slab alone, for up to three pairs of endings. The values are those of the pair with the highest work of separation less what its two cuts cost in the potential. Band edges are those of the unstrained bulk crystals in HSE06, plus any spin–orbit shift from r²SCAN in VASP, lined up by the atoms' potentials in each slab's middle, and followed to the interface along any field there.", "check_against_measurements": {"summary": "The valence offsets were compared with published measurements on 103 pairs, whatever face was measured, and the conduction offsets on 40, many of them derived from measured gaps. They were 0.91 and 0.93 eV off (root mean square). Half of the valence offsets were within 0.38 eV, but 19 missed by over 1 eV, and the worst by 3.9 eV. Sorted afterwards, those with a face that is said to be made neutral by a partly filled plane, or with a warning of a field, did no better than predicting no change, and those with a gap of over 6 eV were about 1.2 eV off. The work and the dipole are unchecked. About a fifth of the library was added after this comparison: most of its magnets, ordered alloys and semimetals, every crystal of over 24 atoms, and those with Pr, Nd or a noble gas.", "properties": {"valence offset": {"bar": "missed, with a mean error in a change of 0.92 eV, against a bar of 0.35 and 1.76 for predicting no change", "least_change_taken_as_resolved": "0.95 eV"}, "conduction offset": {"bar": "missed, with a mean error in a change of 0.70 eV, against a bar of 0.35 and 1.42 for predicting no change", "least_change_taken_as_resolved": "0.95 eV"}}}, "known_limit": "An outer plane is only partly filled on BiTaO₄(010) (which keeps Bi of a plane of Bi₂). Such a face's bare levels may be far from a real surface's, and so may the line-up where the crystals hardly bond. The comparison with measurements didn't count these among its partly filled polar planes. Our DFT code often warns that a k-mesh, which is shifted off Γ, lacks the crystal's symmetry. For 107 bulk crystals with that warning, the HSE06 gaps were within 0.1 eV of VASP's. Its effect on the slabs is untested.", "warnings": ["Nothing tests whether the two crystals would react, or whether this interface could be grown. Other faces, endings or oxygen contents can give very different values."], "substrate": {"formula": "Ba3P2O8", "space_group": "R-3m", "lattice_lengths_A": [5.575, 5.575, 20.902], "face": "(0001)", "cells_in_the_ending": 1, "outer_planes_before_relaxing": "Ba, O₃ at 0.5 Å, P at 1.1 Å, BaO₂ at 2.6 Å", "hse06_gap_eV": 7.06, "spin_orbit_coupling_included": true, "bare_ionisation_energy_eV": 5.32, "bare_electron_affinity_eV": -1.74}, "film": {"formula": "BiTaO4", "space_group": "Pnna", "lattice_lengths_A": [5.634, 11.756, 4.963], "face": "(010)", "cells_in_the_ending": 1, "outer_planes_before_relaxing": "Bi, O₂ at 1.1 Å, O₂ at 2.3 Å, Ta₂ at 2.9 Å", "hse06_gap_eV": 4.21, "spin_orbit_coupling_included": true, "bare_ionisation_energy_eV": 5.53, "bare_electron_affinity_eV": 1.31}, "fit": "2 cells of BiTaO₄(010) on 2 of Ba₃P₂O₈(0001), with [100] along [1-210], in 53.8 Å² and 174 atoms; the film is strained by −1.0% and −2.7% in the plane and +1.2% along its normal", "values": {"valence_offset_eV": 0.34, "conduction_offset_eV": -2.5, "work_of_separation_J_per_m2": 0.71, "shortest_distance_across_A": 2.78, "interface_dipole_eV": 0.55, "alignment": "straddling (type I), with the lower conduction edge in BiTaO₄ and the higher valence edge in BiTaO₄"}, "standard_errors": {}, "definitions": {"valence_offset_eV": "The film's valence edge less the substrate's.", "conduction_offset_eV": "The film's conduction edge less the substrate's.", "work_of_separation_J_per_m2": "The energy to part the interface into two relaxed slabs, with the film still strained.", "shortest_distance_across_A": "The shortest distance between an atom of the substrate and one of the film.", "interface_dipole_eV": "How far joining raises the film's levels against the substrate's, from where a common vacuum level puts them."}, "search": ["the learned potential PET-MAD, with D3's dispersion, relaxed 32 placings, and has a work of separation of 0.67 J/m² for this one", "Ba₃P₂O₈ ends, before relaxing and in one cell of its face, in Ba, O₃ at 0.5 Å, P at 1.1 Å, BaO₂ at 2.6 Å", "BiTaO₄ ends, before relaxing and in one cell of its face, in Bi, O₂ at 1.1 Å, O₂ at 2.3 Å, Ta₂ at 2.9 Å"], "other_endings": [], "bonding": "shortest distance across 2.78 Å (Bi–O, the film's atom first); contacts within 1.17 times their covalent radii and 0.7 Å of both atoms' shortest: O–Ba 5.6 per nm² at 2.78–3.05 Å, Bi–Ba 3.7 per nm² at 3.36–3.41 Å", "structure": {"cell_A": [[5.575, 0.0, 0.0], [0.0, 9.656, 0.0], [0.0, 0.0, 57.6]], "symbols": "Ba O O O P O Ba O P O O O Ba Ba O O O P O Ba O P O O O Ba Ba O O O P O Ba O P O O O Ba Ba O O O P O Ba O P O O O Ba Ba O O O P O Ba O P O O O Ba Ba O O O P O Ba O P O O O Ba Bi O O O O Ta Ta O O O O Bi Bi O O O O Ta Ta O O O O Bi Bi O O O O Ta Ta O O O O Bi Bi O O O O Ta Ta O O O O Bi Bi O O O O Ta Ta O O O O Bi Bi O O O O Ta Ta O O O O Bi Bi O O O O Ta Ta O O O O Bi Bi O O O O Ta Ta O O O O Bi", "substrate_atoms": 78, "positions_from_the_learned_potential_A": [[2.79, 4.83, 6.98], [4.04, 2.33, 7.42], [1.53, 2.34, 7.42], [2.78, 0.16, 7.41], [2.79, 1.61, 7.95], [2.78, 1.6, 9.49], [0.0, 3.22, 9.45], [2.79, 4.83, 9.51], [2.79, 4.83, 11.05], [1.53, 4.1, 11.57], [4.05, 4.1, 11.57], [0.0, 1.45, 11.57], [2.79, 1.61, 12.11], [5.58, 3.22, 13.83], [1.26, 0.73, 14.37], [4.32, 0.73, 14.37], [2.79, 3.37, 14.37], [2.79, 4.83, 14.9], [0.0, 0.0, 16.44], [2.79, 1.61, 16.45], [5.58, 3.22, 16.47], [-0.0, 3.22, 18.01], [4.32, 2.49, 18.54], [1.26, 2.49, 18.54], [0.0, 4.67, 18.54], [0.0, 0.0, 19.08], [2.79, 1.61, 20.8], [1.26, 3.95, 21.32], [4.3, 3.96, 21.32], [5.57, 1.76, 21.3], [5.57, 3.22, 21.82], [5.57, 3.21, 23.36], [5.57, 9.65, 23.45], [2.76, 1.41, 23.45], [2.77, 1.56, 24.97], [1.5, 0.88, 25.58], [4.02, 0.86, 25.57], [2.79, 3.04, 25.38], [0.01, 3.24, 25.86], [0.0, 9.65, 6.98], [1.26, 7.16, 7.42], [4.32, 7.17, 7.42], [5.57, 4.99, 7.41], [5.57, 6.44, 7.95], [5.57, 6.43, 9.49], [2.79, 8.05, 9.45], [0.0, 9.65, 9.51], [0.0, 0.0, 11.05], [4.32, 8.93, 11.57], [1.26, 8.93, 11.57], [2.79, 6.28, 11.57], [0.0, 6.44, 12.11], [2.79, 8.05, 13.83], [4.05, 5.56, 14.37], [1.53, 5.56, 14.37], [5.58, 8.2, 14.37], [-0.0, 9.66, 14.9], [2.79, 4.83, 16.44], [5.58, 6.44, 16.45], [2.79, 8.05, 16.47], [2.79, 8.05, 18.01], [1.53, 7.32, 18.54], [4.05, 7.32, 18.54], [2.79, 9.5, 18.54], [2.79, 4.83, 19.08], [5.58, 6.44, 20.8], [4.05, 8.77, 21.36], [1.53, 8.77, 21.38], [2.79, 6.59, 21.32], [2.8, 8.03, 21.9], [2.82, 7.97, 23.43], [2.77, 4.91, 23.46], [0.06, 6.49, 23.43], [0.02, 6.51, 24.96], [4.33, 5.78, 25.48], [1.23, 5.76, 25.56], [0.02, 7.94, 25.53], [2.84, 8.04, 26.23], [2.76, 2.79, 50.62], [3.61, 9.32, 49.89], [0.92, 3.45, 49.98], [5.26, 1.39, 48.61], [2.58, 1.95, 48.71], [0.72, 2.86, 48.13], [3.6, 0.37, 48.08], [4.83, 8.65, 47.39], [2.05, 4.31, 47.47], [3.93, 1.17, 46.26], [1.2, 2.1, 46.35], [3.1, 2.8, 45.18], [0.29, 0.56, 45.19], [4.96, 2.09, 44.02], [2.15, 1.3, 44.0], [3.69, 4.06, 42.91], [0.9, 8.96, 42.88], [2.43, 0.45, 42.22], [5.22, 2.87, 42.2], [3.69, 1.72, 41.55], [0.9, 1.65, 41.52], [4.93, 3.72, 40.43], [2.17, 9.33, 40.41], [3.07, 2.97, 39.24], [0.31, 0.38, 39.25], [4.02, 9.3, 38.06], [1.21, 3.68, 38.08], [5.26, 1.64, 36.94], [2.48, 1.7, 36.96], [0.95, 2.9, 36.26], [3.74, 0.49, 36.28], [5.27, 8.95, 35.58], [2.48, 4.05, 35.61], [4.0, 1.27, 34.46], [1.24, 2.05, 34.48], [3.1, 2.8, 33.29], [0.29, 0.56, 33.3], [4.98, 2.13, 32.13], [2.2, 1.28, 32.06], [3.39, 3.76, 30.87], [0.62, 9.25, 30.93], [2.38, 0.51, 30.22], [5.09, 2.97, 30.28], [3.95, 1.36, 29.58], [0.98, 1.84, 29.59], [4.9, 3.74, 28.51], [1.93, 9.34, 28.5], [0.06, 0.53, 27.92], [2.76, 7.62, 50.62], [3.61, 4.49, 49.89], [0.92, 8.28, 49.98], [5.26, 6.22, 48.61], [2.58, 6.78, 48.71], [0.72, 7.69, 48.13], [3.6, 5.2, 48.08], [4.83, 3.82, 47.39], [2.05, 9.14, 47.47], [3.93, 5.99, 46.26], [1.2, 6.93, 46.35], [3.1, 7.62, 45.18], [0.29, 5.39, 45.19], [4.96, 6.92, 44.02], [2.15, 6.13, 44.0], [3.69, 8.89, 42.91], [0.9, 4.13, 42.88], [2.43, 5.28, 42.22], [5.22, 7.7, 42.2], [3.69, 6.55, 41.55], [0.9, 6.48, 41.52], [4.93, 8.54, 40.43], [2.17, 4.5, 40.41], [3.07, 7.8, 39.24], [0.31, 5.21, 39.25], [4.02, 4.47, 38.06], [1.21, 8.51, 38.08], [5.26, 6.47, 36.94], [2.48, 6.53, 36.96], [0.95, 7.73, 36.26], [3.74, 5.31, 36.28], [5.27, 4.12, 35.58], [2.48, 8.88, 35.61], [4.0, 6.1, 34.46], [1.24, 6.88, 34.48], [3.1, 7.62, 33.29], [0.29, 5.39, 33.3], [5.01, 7.03, 32.21], [2.23, 6.04, 32.13], [3.35, 8.67, 30.96], [0.68, 4.29, 30.94], [2.37, 5.27, 30.25], [5.06, 7.87, 30.43], [3.94, 6.24, 29.75], [0.97, 6.74, 29.84], [4.77, 8.38, 28.52], [1.91, 4.81, 28.48], [5.56, 5.75, 28.11]], "relaxed_positions_A": [[2.79, 4.83, 6.98], [4.04, 2.33, 7.42], [1.53, 2.34, 7.42], [2.78, 0.16, 7.41], [2.79, 1.61, 7.95], [2.78, 1.6, 9.49], [0.0, 3.22, 9.45], [2.79, 4.83, 9.51], [2.79, 4.83, 11.05], [1.53, 4.1, 11.57], [4.05, 4.1, 11.57], [0.0, 1.45, 11.57], [2.79, 1.61, 12.11], [5.58, 3.22, 13.83], [1.26, 0.73, 14.37], [4.32, 0.73, 14.37], [2.79, 3.37, 14.37], [2.79, 4.83, 14.9], [0.0, 0.0, 16.44], [2.79, 1.61, 16.45], [5.58, 3.22, 16.47], [0.0, 3.22, 18.01], [4.32, 2.49, 18.54], [1.26, 2.49, 18.54], [0.0, 4.67, 18.54], [0.0, 0.0, 19.08], [2.79, 1.61, 20.8], [1.26, 3.95, 21.33], [4.3, 3.96, 21.33], [5.57, 1.76, 21.32], [5.57, 3.22, 21.83], [5.56, 3.22, 23.37], [5.58, 9.65, 23.45], [2.75, 1.43, 23.45], [2.77, 1.57, 24.98], [1.51, 0.88, 25.59], [4.03, 0.86, 25.56], [2.79, 3.04, 25.4], [-0.01, 3.24, 25.87], [0.0, 9.65, 6.98], [1.26, 7.16, 7.42], [4.32, 7.17, 7.42], [5.57, 4.99, 7.41], [5.57, 6.44, 7.95], [5.57, 6.43, 9.49], [2.79, 8.05, 9.45], [0.0, 9.65, 9.51], [0.0, 0.0, 11.05], [4.32, 8.93, 11.57], [1.26, 8.93, 11.57], [2.79, 6.28, 11.57], [0.0, 6.44, 12.11], [2.79, 8.05, 13.83], [4.05, 5.56, 14.37], [1.53, 5.56, 14.37], [5.58, 8.2, 14.37], [0.0, 9.66, 14.9], [2.79, 4.83, 16.44], [5.58, 6.44, 16.45], [2.79, 8.05, 16.47], [2.79, 8.05, 18.01], [1.53, 7.32, 18.54], [4.05, 7.32, 18.54], [2.79, 9.5, 18.54], [2.79, 4.83, 19.08], [5.58, 6.44, 20.8], [4.06, 8.77, 21.37], [1.53, 8.77, 21.39], [2.8, 6.59, 21.34], [2.8, 8.04, 21.91], [2.82, 7.99, 23.45], [2.77, 4.9, 23.46], [0.06, 6.51, 23.44], [0.02, 6.51, 24.96], [4.33, 5.77, 25.49], [1.24, 5.75, 25.56], [0.03, 7.94, 25.56], [2.85, 8.04, 26.23], [2.77, 2.78, 50.65], [3.62, 9.31, 49.93], [0.93, 3.44, 50.01], [5.27, 1.38, 48.64], [2.59, 1.94, 48.74], [0.73, 2.85, 48.16], [3.61, 0.36, 48.11], [4.84, 8.64, 47.42], [2.06, 4.3, 47.5], [3.94, 1.16, 46.29], [1.21, 2.1, 46.38], [3.11, 2.79, 45.21], [0.3, 0.55, 45.22], [4.97, 2.08, 44.05], [2.16, 1.29, 44.04], [3.7, 4.05, 42.94], [0.91, 8.95, 42.91], [2.44, 0.45, 42.25], [5.23, 2.86, 42.24], [3.7, 1.71, 41.58], [0.91, 1.64, 41.55], [4.95, 3.71, 40.46], [2.19, 9.32, 40.44], [3.08, 2.96, 39.27], [0.32, 0.38, 39.28], [4.03, 9.29, 38.09], [1.22, 3.68, 38.11], [5.27, 1.63, 36.97], [2.49, 1.7, 37.0], [0.96, 2.89, 36.29], [3.75, 0.48, 36.31], [5.28, 8.94, 35.61], [2.49, 4.04, 35.64], [4.01, 1.26, 34.49], [1.25, 2.05, 34.51], [3.11, 2.79, 33.32], [0.3, 0.55, 33.33], [4.98, 2.12, 32.17], [2.2, 1.28, 32.09], [3.38, 3.76, 30.92], [0.63, 9.22, 30.96], [2.37, 0.5, 30.24], [5.08, 2.97, 30.31], [3.94, 1.36, 29.61], [0.96, 1.81, 29.63], [4.9, 3.74, 28.55], [1.94, 9.34, 28.52], [0.07, 0.54, 27.94], [2.77, 7.61, 50.65], [3.62, 4.48, 49.93], [0.93, 8.27, 50.01], [5.27, 6.21, 48.64], [2.59, 6.77, 48.74], [0.73, 7.68, 48.16], [3.61, 5.19, 48.11], [4.84, 3.81, 47.42], [2.06, 9.13, 47.5], [3.94, 5.99, 46.29], [1.21, 6.92, 46.38], [3.11, 7.62, 45.21], [0.3, 5.38, 45.22], [4.97, 6.91, 44.05], [2.16, 6.12, 44.04], [3.7, 8.88, 42.94], [0.91, 4.13, 42.91], [2.44, 5.27, 42.25], [5.23, 7.69, 42.24], [3.7, 6.54, 41.58], [0.91, 6.47, 41.55], [4.95, 8.53, 40.46], [2.19, 4.49, 40.44], [3.08, 7.79, 39.27], [0.32, 5.2, 39.28], [4.03, 4.46, 38.09], [1.22, 8.5, 38.11], [5.27, 6.46, 36.97], [2.49, 6.52, 37.0], [0.96, 7.72, 36.29], [3.75, 5.31, 36.31], [5.28, 4.11, 35.61], [2.49, 8.87, 35.64], [4.01, 6.09, 34.49], [1.25, 6.87, 34.51], [3.11, 7.62, 33.32], [0.3, 5.38, 33.33], [5.01, 7.02, 32.24], [2.22, 6.04, 32.16], [3.34, 8.66, 31.0], [0.69, 4.27, 30.97], [2.36, 5.27, 30.27], [5.04, 7.86, 30.45], [3.95, 6.22, 29.77], [0.96, 6.72, 29.86], [4.78, 8.4, 28.56], [1.91, 4.8, 28.51], [5.56, 5.74, 28.13]], "largest_force_eV_per_A": 0.074}, "run_times": ["structure search with the learned potential PET-MAD and D3 (174 atoms): 691 s on 16 vCPUs (AMD EPYC).", "r²SCAN+rVV10 potentials and edges of a bulk crystal in our DFT code, 2 runs (13 to 24 atoms): 5 to 6 s each on 16 vCPUs (AMD EPYC).", "HSE06 band edges of a bulk crystal in our DFT code (13 atoms): 21 s on 16 vCPUs (Intel Xeon).", "HSE06 band edges of a bulk crystal in our DFT code (24 atoms): 16 s on 60 vCPUs (AMD EPYC).", "r²SCAN+rVV10 relaxation of a slab in our DFT code, 3 runs (78 to 174 atoms): 41 to 725 s each on 16 vCPUs (AMD EPYC, Intel Xeon).", "r²SCAN+rVV10 single point of a slab in our DFT code, 3 runs (78 to 174 atoms): 29 to 151 s each on 16 vCPUs (AMD EPYC, Intel Xeon)."]}